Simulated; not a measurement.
{"formula": "Zr5S8", "space_group": "C2/m", "property": "Bader charges", "method": {"name": "r²SCAN, with Bader's analysis of the density", "program": "our DFT code", "known_error": "In our tests on over 100 crystals, our DFT code's and VASP's mean charges of an element differed by 0.01 e in the median, and by about 0.3 e at most, in perchlorates, where our DFT code's match a calculation with all the electrons."}, "notes": ["Sites are numbered by element in the order of the structure's list, and are given only where an element's atoms differ by 0.05 e or more.", "A Bader charge is not an oxidation state: in a salt it's usually smaller, and in an alloy it also counts how the atoms share the space.", "Our own script averages the atoms' charges, and gives any maximum of the density on a bond between two like atoms of a non-metal or metalloid to those atoms.", "Electrons between the atoms, as in an electride, count as an atom's unless the density has a maximum there."], "values": {"mean_charges_e": {"Zr": 1.96, "S": -1.23}, "charges_of_unlike_sites_e": {"Zr1": 1.92, "Zr2": 2.02, "Zr3": 1.92, "S1": -1.26, "S2": -1.15, "S3": -1.25}, "mean_basin_volumes_Å3": {"Zr": 13.1, "S": 27.0}}, "structure": {"cell": {"a": 12.282, "b": 7.298, "c": 8.734, "beta": 133.92}, "sites": [["Zr", "2a", 0, 0, 0], ["Zr", "4h", 0, 0.2601, 0.5], ["Zr", "4i", 0.2583, 0, 0.007], ["S", "4i", 0.0353, 0, 0.3301], ["S", "4i", 0.4581, 0, 0.6645], ["S", "8j", 0.2086, 0.2469, 0.1703]], "relaxed_in": "r²SCAN", "starting_structure": "a guess, made by putting other elements into another crystal's structure, and relaxing or resizing it with learned potentials"}, "ground_state": {"method": "r²SCAN", "program": "our DFT code", "energy_above_hull_meV_per_atom": 35, "magnetic_order": "none"}, "notes_on_the_results": {"notes": ["The remaining notes are on the crystal's structure and ground state.", "The crystal lies 35 meV per atom above another structure of this formula, one built by analogy with a form of ScZr₄S₈, in space group R-3m."]}, "run_times": {"this_property": ["Our DFT code, r²SCAN single point with Bader charges (13 atoms, 7×7×7 k-mesh): 12 s on 16 vCPUs (AMD EPYC)."]}}